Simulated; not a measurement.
{"formula": "Y2PtB10", "space_group": "Pbam", "property": "Bader charges", "method": {"name": "r²SCAN, with Bader's analysis of the density", "program": "our DFT code", "known_error": "In our tests on over 100 crystals, our DFT code's and VASP's mean charges of an element differed by 0.01 e in the median, and by about 0.3 e at most, in perchlorates, where our DFT code's match a calculation with all the electrons."}, "notes": ["Sites are numbered by element in the order of the structure's list, and are given only where an element's atoms differ by 0.05 e or more.", "A Bader charge is not an oxidation state: in a salt it's usually smaller, and in an alloy it also counts how the atoms share the space.", "Our own script averages the atoms' charges, and gives any maximum of the density on a bond between two like atoms of a non-metal or metalloid to those atoms.", "Electrons between the atoms, as in an electride, count as an atom's unless the density has a maximum there.", "The values leave out spin–orbit coupling."], "structure": {"cell": {"a": 5.68, "b": 11.341, "c": 4.165}, "sites": [["Y", "4g", 0.1874, 0.3596, 0], ["Pt", "2b", 0, 0, 0.5], ["B", "4h", 0.0533, 0.1935, 0.5], ["B", "4h", 0.1169, 0.5437, 0.5], ["B", "4h", 0.1392, 0.6977, 0.5], ["B", "8i", 0.2189, 0.1204, 0.1973]], "relaxed_in": "r²SCAN", "starting_structure": "a guess, made by putting other elements into another crystal's structure, and relaxing or resizing it with learned potentials"}, "values": {"mean_charges_e": {"Y": 1.91, "Pt": -0.8, "B": -0.3}, "charges_of_unlike_sites_e": {"B1": -0.27, "B2": -0.29, "B3": -0.37, "B4": -0.29}, "mean_basin_volumes_Å3": {"Y": 14.2, "Pt": 19.2, "B": 8.7}}, "ground_state": {"method": "r²SCAN", "program": "our DFT code", "energy_above_hull_meV_per_atom": 0, "magnetic_order": "none"}, "run_times": {"this_property": ["Our DFT code, r²SCAN single point with Bader charges (26 atoms, 324 k-points): 21 s on 16 vCPUs (AMD EPYC)."]}}